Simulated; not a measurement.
{"material": "P6₃/mmc Zr(10-10) on Fm-3m LiCl(100)", "family": "metals on semiconductors and insulators", "design": {"substrate": "LiCl", "film": "Zr", "fit": 1}, "method": "One abrupt interface between two stoichiometric slabs in vacuum, at 0 K, with the film strained to the substrate. Indices are on the axes of each space group's standard setting. Each crystal was relaxed beforehand in r²SCAN+rVV10 in VASP. The learned potential PET-MAD ranked its faces and endings, and with D3 chose the arrangement, and but for magnetic metals and some other magnets set the film's thinning and inner displacements and each slab's far face, which DFT holds as they are. r²SCAN+rVV10 in our DFT code (PAW, 480 eV, dipole correction) relaxed up to 6 Å on each side of the interface, and the same atoms of each slab alone, for up to three pairs of endings. The values are those of the pair with the highest work of separation less the cost of its two cuts, which is the potential's less what the bare slabs gain in DFT. Band edges are those of the unstrained bulk crystals in HSE06, plus any spin–orbit shift from r²SCAN in VASP, lined up by the atoms' potentials in each slab's middle, and followed to the interface along any field there.", "check_against_measurements": {"summary": "The barriers were compared with published measurements on 249 pairs, whatever face was measured and with a pair's two barriers related by its measured gap, and were 0.45 eV off for electrons and 0.53 for holes (root mean square), with the largest misses on wide gaps. Their differences between two substrates under one metal beat predicting none, though for electrons only narrowly without the gaps of over 5 eV, but those between two metals on one substrate didn't: they were 0.44 eV off against 0.38, though 70% of those measured at 0.2 eV or more had the right sign. The works were compared with those of 62 pairs, mostly from liquid drops on ceramics or glass and then raised by 28% (the median by which the solid metals' calculated surface energies exceed their liquids' measured surface tensions), and were 0.76 J/m² too high on average, most of all on nitrides, SiC and diamond, and their differences were worse than predicting none (1.04 against 0.54 J/m²). The dipole is unchecked. Where two metals' barriers were calculated to differ by 0.65 eV or more, the measured difference was typically a third of that, so a ranking of metals is the calculation's, and may not hold in real contacts. The 25 electron barriers that were calculated at 0.6 eV or less, with 1.5 eV or more for holes, were 0.5 eV too low on average. About a fifth of the library was added after this comparison: most of its magnets, ordered alloys and semimetals, every crystal of over 24 atoms, and those with Pr, Nd or a noble gas. Eleven electron barriers with those metals, seven of them Cr's, were then 0.77 eV off, or 0.43 without Cr on BN, which was 2.2 eV too low. Three more were stopped unfinished.", "properties": {"electron barrier": {"bar": "missed, with an error in a change of substrate of 0.63 eV, against a bar of 0.40 and 1.31 for predicting no change", "least_change_taken_as_resolved": "0.65 eV"}, "hole barrier": {"bar": "missed, with an error in a change of substrate of 0.80 eV, against a bar of 0.40 and 1.71 for predicting no change", "least_change_taken_as_resolved": "0.8 eV"}}, "failed": {"a barrier's change between two metals on one substrate": "an error of 0.44 eV, against a bar of 0.40 and 0.38 for predicting no change", "work of separation": "an error in a change of 1.04 J/m², against a bar of 0.45 and 0.54 for predicting no change"}}, "known_limit": "Against measurements of liquid metals on crystals with a gap, this method's works of separation did worse than predicting no change. They are those of ideal, clean faces, and can be many times the measured ones, above all on diamond, SiC and nitrides. Our DFT code often warns that a k-mesh, which is shifted off Γ, lacks the crystal's symmetry. For 107 bulk crystals with that warning, the HSE06 gaps were within 0.1 eV of VASP's. Its effect on the slabs is untested.", "warnings": ["Nothing tests how far the two crystals would react in time, or whether this interface could be grown. Other faces, endings or oxygen contents can give very different values."], "substrate": {"formula": "LiCl", "space_group": "Fm-3m", "lattice_lengths_A": [5.083, 5.083, 5.083], "face": "(100)", "cells_in_the_ending": 1, "outer_planes_before_relaxing": "LiCl, LiCl at 2.5 Å", "on_the_relaxed_bare_face": "each element's outermost atom lies at a depth of 0.0 Å for Cl and 0.2 Å for Li", "hse06_gap_eV": 7.89, "r2scan_rvv10_gap_without_spin_orbit_coupling_eV": 7.33, "spin_orbit_coupling_included": false, "bare_ionisation_energy_eV": 7.84, "bare_electron_affinity_eV": -0.05}, "film": {"formula": "Zr", "space_group": "P6_3/mmc", "lattice_lengths_A": [3.236, 3.236, 5.14], "face": "(10-10)", "cells_in_the_ending": 1, "outer_planes_before_relaxing": "Zr, Zr at 0.9 Å, Zr at 2.8 Å", "note": "The lattice lengths are the unstrained crystal's, and the bare levels the strained film's.", "bare_work_function_eV": 3.86}, "fit": "3 cells of Zr(10-10) on 4 of LiCl(100), with [0001] along [001], in 51.7 Å² and 94 atoms; the film is strained by +4.7% and −1.1% in the plane and −1.7% along its normal", "values": {"electron_barrier_eV": 2.39, "hole_barrier_eV": 5.5, "work_of_separation_J_per_m2": 0.57, "shortest_distance_across_A": 2.82, "interface_dipole_eV": 1.52}, "standard_errors": {}, "definitions": {"electron_barrier_eV": "The substrate's conduction edge less the Fermi level.", "hole_barrier_eV": "The Fermi level less the substrate's valence edge.", "work_of_separation_J_per_m2": "The energy to part the interface into two relaxed slabs, with the film still strained.", "shortest_distance_across_A": "The shortest distance between an atom of the substrate and one of the film.", "interface_dipole_eV": "How far joining raises the film's levels against the substrate's, from where a common vacuum level puts them."}, "search": ["the learned potential PET-MAD, with D3's dispersion, relaxed 32 placings, and has a work of separation of 0.84 J/m² for this one", "LiCl ends, before relaxing and in one cell of its face, in LiCl, LiCl at 2.5 Å", "Zr ends, before relaxing and in one cell of its face, in Zr, Zr at 0.9 Å, Zr at 2.8 Å"], "other_endings": [], "bonding": "shortest distance across 2.82 Å (Zr–Cl, the film's atom first); contacts within 1.17 times their covalent radii and 0.7 Å of both atoms' shortest: Zr–Cl 9.7 per nm² at 2.82–3.00 Å, Zr–Li 11.6 per nm² at 3.10–3.42 Å", "structure": {"cell_A": [[3.594, 3.594, 0.0], [-7.188, 7.188, 0.0], [0.0, 0.0, 46.08]], "symbols": "Li Cl Li Cl Li Cl Li Cl Li Cl Li Cl Li Cl Li Cl Li Cl Li Cl Li Cl Li Cl Li Cl Li Cl Li Cl Li Cl Li Cl Li Cl Li Cl Li Cl Li Cl Li Cl Li Cl Li Cl Li Cl Li Cl Li Cl Li Cl Li Cl Li Cl Li Cl Li Cl Zr Zr Zr Zr Zr Zr Zr Zr Zr Zr Zr Zr Zr Zr Zr Zr Zr Zr Zr Zr Zr Zr Zr Zr Zr Zr Zr Zr Zr Zr", "substrate_atoms": 64, "positions_from_the_learned_potential_A": [[-1.79, 5.39, 7.3], [-3.59, 3.59, 7.13], [-3.58, 3.6, 9.67], [-1.8, 5.39, 9.73], [-1.8, 5.39, 12.25], [-3.59, 3.59, 12.25], [-3.59, 3.59, 14.79], [-1.8, 5.39, 14.79], [-1.8, 5.39, 17.33], [-3.59, 3.59, 17.33], [-3.59, 3.59, 19.88], [-1.8, 5.39, 19.88], [-1.79, 5.4, 22.24], [-3.59, 3.6, 22.54], [-3.53, 3.65, 24.99], [-1.75, 5.44, 25.31], [-5.39, 5.39, 7.3], [-3.59, 7.19, 7.13], [-3.58, 7.19, 9.67], [-1.8, 8.98, 9.73], [-1.8, 8.98, 12.25], [-3.59, 7.19, 12.25], [-3.59, 7.19, 14.79], [-1.8, 8.98, 14.79], [-1.8, 8.98, 17.33], [-3.59, 7.19, 17.33], [-3.59, 7.19, 19.88], [-1.8, 8.98, 19.88], [-1.82, 8.96, 22.29], [-3.58, 7.13, 22.5], [-3.83, 7.15, 24.89], [-1.86, 8.86, 25.07], [-5.39, 8.99, 7.3], [-7.18, 7.19, 7.13], [-7.18, 7.19, 9.67], [-5.39, 8.98, 9.73], [1.8, 1.8, 12.25], [0.0, 0.0, 12.25], [0.0, 0.0, 14.79], [1.8, 1.8, 14.79], [1.8, 1.8, 17.33], [0.0, 0.0, 17.33], [0.0, 0.0, 19.88], [1.8, 1.8, 19.88], [1.84, 1.84, 22.25], [0.04, 0.04, 22.5], [-7.0, 7.36, 25.05], [-5.26, 9.12, 24.85], [-1.79, 1.8, 7.3], [0.0, 3.59, 7.13], [0.01, 3.6, 9.67], [1.8, 5.39, 9.73], [-1.8, 1.8, 12.25], [-0.0, 3.59, 12.25], [-0.0, 3.59, 14.79], [-1.8, 1.8, 14.79], [-1.8, 1.8, 17.33], [-0.0, 3.59, 17.33], [-0.0, 3.59, 19.88], [-1.8, 1.8, 19.88], [1.77, 5.38, 22.29], [-0.05, 3.6, 22.5], [-0.04, 3.35, 24.9], [1.68, 5.33, 25.08], [-0.53, 1.92, 38.95], [2.46, 2.51, 38.29], [0.66, 0.72, 36.4], [-3.53, 8.5, 35.66], [-0.54, 1.92, 33.72], [2.45, 2.52, 32.88], [0.69, 0.73, 30.92], [-3.51, 8.5, 30.15], [-0.54, 1.86, 28.26], [2.28, 2.31, 27.51], [-2.93, 4.31, 38.95], [0.07, 4.91, 38.29], [-1.73, 3.11, 36.4], [1.26, 3.71, 35.66], [-2.94, 4.32, 33.72], [0.06, 4.91, 32.88], [-1.72, 3.07, 30.96], [1.24, 3.72, 30.14], [-2.88, 4.31, 28.39], [0.09, 5.05, 27.53], [-5.33, 6.71, 38.95], [-2.33, 7.3, 38.29], [-4.13, 5.51, 36.4], [-1.13, 6.1, 35.66], [-5.34, 6.71, 33.72], [-2.34, 7.31, 32.88], [-4.14, 5.51, 30.96], [-1.14, 6.11, 30.21], [-5.31, 6.67, 28.28], [-2.15, 7.32, 27.52]], "relaxed_positions_A": [[-1.79, 5.39, 7.3], [-3.59, 3.59, 7.13], [-3.58, 3.6, 9.67], [-1.8, 5.39, 9.73], [-1.8, 5.39, 12.25], [-3.59, 3.59, 12.25], [-3.59, 3.59, 14.79], [-1.8, 5.39, 14.79], [-1.8, 5.39, 17.33], [-3.59, 3.59, 17.33], [-3.59, 3.59, 19.88], [-1.8, 5.39, 19.88], [-1.78, 5.41, 22.41], [-3.59, 3.6, 22.45], [-3.48, 3.71, 25.0], [-1.75, 5.45, 25.15], [-5.39, 5.39, 7.3], [-3.59, 7.19, 7.13], [-3.58, 7.19, 9.67], [-1.8, 8.98, 9.73], [-1.8, 8.98, 12.25], [-3.59, 7.19, 12.25], [-3.59, 7.19, 14.79], [-1.8, 8.98, 14.79], [-1.8, 8.98, 17.33], [-3.59, 7.19, 17.33], [-3.59, 7.19, 19.88], [-1.8, 8.98, 19.88], [-1.85, 8.95, 22.41], [-3.61, 7.13, 22.43], [-3.88, 7.12, 24.93], [-1.88, 8.86, 24.98], [-5.39, 8.99, 7.3], [-7.18, 7.19, 7.13], [-7.18, 7.19, 9.67], [-5.39, 8.98, 9.73], [1.8, 1.8, 12.25], [0.0, 0.0, 12.25], [0.0, 0.0, 14.79], [1.8, 1.8, 14.79], [1.8, 1.8, 17.33], [0.0, 0.0, 17.33], [0.0, 0.0, 19.88], [1.8, 1.8, 19.88], [1.82, 1.82, 22.35], [0.02, 0.02, 22.41], [-6.98, 7.4, 25.26], [-5.28, 9.1, 24.85], [-1.79, 1.8, 7.3], [0.0, 3.59, 7.13], [0.01, 3.6, 9.67], [1.8, 5.39, 9.73], [-1.8, 1.8, 12.25], [0.0, 3.59, 12.25], [0.0, 3.59, 14.79], [-1.8, 1.8, 14.79], [-1.8, 1.8, 17.33], [0.0, 3.59, 17.33], [0.0, 3.59, 19.88], [-1.8, 1.8, 19.88], [1.76, 5.34, 22.41], [-0.06, 3.58, 22.43], [-0.06, 3.31, 24.93], [1.67, 5.32, 24.98], [-0.48, 1.93, 38.98], [2.52, 2.52, 38.32], [0.71, 0.73, 36.42], [-3.48, 8.51, 35.69], [-0.49, 1.93, 33.74], [2.51, 2.53, 32.91], [0.76, 0.79, 30.87], [-3.43, 8.47, 30.16], [-0.57, 2.0, 28.26], [2.27, 2.3, 27.62], [-2.88, 4.32, 38.98], [0.12, 4.92, 38.32], [-1.68, 3.12, 36.42], [1.32, 3.72, 35.69], [-2.89, 4.33, 33.74], [0.11, 4.92, 32.91], [-1.7, 3.12, 31.0], [1.26, 3.78, 30.16], [-2.85, 4.36, 28.3], [0.16, 5.12, 27.43], [-5.27, 6.72, 38.98], [-2.27, 7.32, 38.32], [-4.08, 5.52, 36.42], [-1.08, 6.12, 35.69], [-5.28, 6.72, 33.74], [-2.29, 7.32, 32.91], [-4.1, 5.51, 31.0], [-1.1, 6.11, 30.18], [-5.21, 6.64, 28.27], [-2.08, 7.37, 27.43]], "largest_force_eV_per_A": 0.043}, "run_times": ["structure search with the learned potential PET-MAD and D3 (94 atoms): 122 s on 16 vCPUs (AMD EPYC).", "r²SCAN+rVV10 potentials and edges of a bulk crystal in our DFT code (2 atoms): 7 s on 16 vCPUs (AMD EPYC).", "HSE06 band edges of a bulk crystal in our DFT code (2 atoms): 4 s on 16 vCPUs (AMD EPYC).", "r²SCAN+rVV10 relaxation of a slab in our DFT code, 3 runs (30 to 94 atoms): 44 to 465 s each on 16 vCPUs (Intel Xeon).", "r²SCAN+rVV10 single point of a slab in our DFT code, 3 runs (30 to 94 atoms): 17 to 239 s each on 16 vCPUs (AMD EPYC, Intel Xeon)."]}